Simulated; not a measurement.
{"property": "binding of a point defect to a dislocation", "host": "Ru", "host_structure": "hcp", "dislocation": "basal ⟨a⟩ edge dislocation", "burgers_vector": "1/3⟨11-20⟩, 2.69 Å long", "line": "⟨1-100⟩", "glide_plane": "(0001)", "defect": "Si in place of Ru", "series": ["Substitutes for Ru, and its vacancy, at the basal ⟨a⟩ edge dislocation in Ru, by defect", "Si in place of Ru at the dislocations of Ru, by dislocation", "Substitutional Si at the basal ⟨a⟩ edge dislocation in hcp elements, by host"], "definition": "The defect's energy in the perfect crystal less that at its best place found at the core, each over the same cell without it, so that a positive value means attraction. The defect is defined by the atoms added and removed, and may take any shape.", "cell": "A periodic cell of 744 atoms, 9.3 Å long along the line, has two straight dislocations of opposite sign. Each lies 23 Å from the nearest other, and the cell was strained to cancel its mean normal stresses across the line, which leaves shear stresses of up to 1.7 GPa. Like dislocations repeat every 42 Å on a glide plane, which makes a split or spread core narrower than a lone one. One dislocation takes the defect.", "method": "Plane-wave PAW DFT in our DFT code, at 0 K, with no vibrations or spin–orbit coupling. Every run has a cutoff of 330 eV (the middle of its fade, and below the program's default for many elements), with our DFT code's larger frozen core for Ru, and Gaussian smearing of 0.25 eV. PBEsol relaxed the structures, at its own lattice. The values in r²SCAN and RPBE are single points on those, scaled to each one's own volume. Each supercell's energy follows our DFT code's search for lower electronic states, magnetic ones included. The reference is a perfect supercell of 256 atoms with the same length along the line. Forces are under 0.02 eV/Å, with the atoms over 11 Å across the line from the defect held, on a 1×1×2 k-mesh that is shifted by a quarter step. Half-shifted meshes of 2×3×7 and 3×3×7 in the two cells, run from the same moments with no new search, change PBEsol's binding by +0.01 eV, which is added to each method's value. They also decide between places within 0.08 eV.", "search": "At the core the learned potential PET-MAD made 47 relaxations, from unlike sites and from random leaps. DFT relaxed 6 structures: the lowest of those and some sites picked for their strain or bonding. The perfect crystal was searched likewise, with 1 in DFT.", "known_errors": "This kind of calculation narrowly missed its check against measurements. r²SCAN gave 9 of 13 bindings within a factor of 1.5 (median error 18%), while H in Al, N in Fe, O in Ta and Ag in Al were 36 to 70% too weak. Differences between like cases had 13 of 16 signs right, but a median error of 53%, where 50% was allowed. That covers only the hosts Al, Fe, Ni, Cu, Ag, Ta and W. In a test with embedded-atom potentials, this cell bound a vacancy 35% more strongly in Mg and 9% more strongly in Zr than a cell over twice as wide. In 5 DFT repeats, a line at least half as long again changed the binding by 0.015 eV (3%) on average. In 11 random cases, a search twice as wide and from another seed changed none by over 0.03 eV (3%). On nine bindings in Al, Cu, Mo and W, eight of them in smaller cells, r²SCAN in VASP differed by 0.012 eV (2%) on average, and by at most 0.035 eV (9%). On 27 in Al, Nb and Ta it differed by 0.029 eV (4%) on average, and most for Fe, whose moments differed too: by 0.12 eV (14%) in Ta, and by 0.23 eV in Nb, where our DFT code found no binding. In 58 tests of r²SCAN, PBEsol and RPBE on small cells, these settings gave forces within 0.5% of those at 600 eV with the default cores.", "binding_energy_eV": {"PBEsol": 1.25, "r²SCAN": 1.3, "RPBE": 1.2}, "agreement": "All find attraction. They span 0.10 eV, or 8% of their mean size.", "by_place": {"about": "PBEsol's binding at each unlike place that it relaxed, on the relaxations' mesh, plus the finer meshes' change of the best place's binding. So the other rows can be 0.1 eV off.", "columns": ["x from the core's middle (Å)", "y", "the clean site's volume (% over the crystal's)", "nearest atoms", "binding (eV)"], "rows": [[-1.0, -0.4, -0.6, "11 Ru at 2.37–2.96 Å", 1.25], [-2.2, -0.4, -2.1, "11 Ru at 2.43–2.81 Å", 1.15], [-3.5, -0.4, -2.5, "11 Ru at 2.44–2.78 Å", 1.06], [3.4, 1.9, 12.0, "10 Ru at 2.48–3.07 Å", 0.66], [-2.3, -2.6, -5.0, "12 Ru at 2.49–2.87 Å", 0.27], [8.3, -10.9, -0.2, "12 Ru at 2.62–2.70 Å", 0.05, "between the dislocations"]]}, "structures_in_PBEsol": {"about": "Of the main states. Atoms are given in Å from the guest, with z along the line, and at the core y normal to (0001). The crystal's nearest neighbours are 2.66 Å apart. A Löwdin charge depends on its basis, and suits only a comparison of the two places.", "clean_core": {"atoms_unlike_the_crystal's_by_common_neighbour_analysis_in_4.66_ang_of_line": {"fcc": 4, "other": 10}}, "at_the_core": {"ang_from_the_core's_middle": 1.1, "side": "the extra half-plane's (compressed)", "clean_site's_Voronoi_volume_percent_over_the_crystal's": -0.6, "nearest_atoms": "11 Ru at 2.37–2.96 Å", "ang_off_its_site": 0.04, "host_atoms_that_moved_over_0.3_bonds": 0, "Lowdin_charge_e": -0.23, "moment_added_to_the_cell_muB": 0.0, "atoms": ["Si 0.00 0.00 0.00", "Ru 2.37 -0.02 0.08", "Ru -2.38 0.10 0.17", "Ru -0.44 2.13 1.10", "Ru -1.23 -0.02 -2.25", "Ru -0.05 -2.18 -1.39", "Ru 1.22 0.02 -2.29", "Ru 1.22 -2.19 0.93", "Ru 1.21 -0.02 2.40", "Ru -1.32 -2.16 0.95", "Ru -1.26 -0.08 2.51", "Ru 1.51 2.28 -1.14", "Ru -1.91 2.26 -1.26", "Ru 2.51 -2.16 -1.39", "Ru -2.61 -2.06 -1.35", "Ru 3.03 2.20 1.16", "Ru -0.04 -2.17 3.27"]}, "in_the_perfect_crystal": {"nearest_atoms": "12 Ru at 2.63–2.70 Å", "ang_off_its_site": 0.0, "host_atoms_that_moved_over_0.3_bonds": 0, "Lowdin_charge_e": -0.25, "moment_added_to_the_cell_muB": 0.0, "atoms": ["Si 0.00 0.00 0.00", "Ru 0.00 2.13 1.54", "Ru 0.00 -2.13 1.54", "Ru 1.34 -2.13 -0.78", "Ru 1.34 2.13 -0.78", "Ru -1.34 2.13 -0.78", "Ru -1.34 -2.13 -0.78", "Ru 1.34 0.00 -2.34", "Ru -1.36 0.00 2.33", "Ru 2.70 0.00 0.01", "Ru -1.34 0.00 -2.34", "Ru 1.36 0.00 2.33", "Ru -2.70 0.00 0.01", "Ru 2.69 2.12 1.55", "Ru -2.69 2.12 1.55", "Ru 2.69 -2.13 1.55", "Ru -2.69 -2.13 1.55", "Ru 0.00 2.12 -3.11", "Ru 0.00 -2.13 -3.11"]}}, "run_times": ["PBEsol relaxation of the host alone in the dipole's cell, with a search for lower electronic states, in our DFT code (744 atoms): 293 s on one H200.", "a search of a defect's sites and shapes, with the learned potential PET-MAD, 2 runs (256 to 744 atoms): 107 to 640 s each on 16 vCPUs (AMD EPYC).", "PBEsol relaxation of the defect in the dipole's cell, with a search for lower electronic states, in our DFT code (744 atoms): 223 s on one H100.", "PBEsol relaxation of the defect in the dipole's cell, with a search for lower electronic states, in our DFT code, 5 runs (744 atoms): 200 to 211 s each on one H200.", "PBEsol single point of the host alone in the dipole's cell, on a finer mesh, in our DFT code (744 atoms): 172 s on one H200.", "PBEsol single point of the defect in the dipole's cell, on a finer mesh, in our DFT code (744 atoms): 176 s on one H200.", "r²SCAN single point of the defect in the dipole's cell, with a search for lower electronic states, in our DFT code (744 atoms): 353 s on one H200.", "r²SCAN single point of the host alone in the dipole's cell, with a search for lower electronic states, in our DFT code (744 atoms): 313 s on one H200.", "RPBE single point of the defect in the dipole's cell, with a search for lower electronic states, in our DFT code (744 atoms): 187 s on one H200.", "RPBE single point of the host alone in the dipole's cell, with a search for lower electronic states, in our DFT code (744 atoms): 185 s on one H200.", "PBEsol relaxation of the host alone in the perfect supercell, with a search for lower electronic states, in our DFT code (256 atoms): 671 s on 16 vCPUs (AMD EPYC).", "PBEsol relaxation of the defect in the perfect supercell, with a search for lower electronic states, in our DFT code (256 atoms): 1,045 s on 16 vCPUs (AMD EPYC).", "PBEsol single point of the host alone in the perfect supercell, on a finer mesh, in our DFT code (256 atoms): 28 s on one H200.", "PBEsol single point of the defect in the perfect supercell, on a finer mesh, in our DFT code (256 atoms): 24 s on one H200.", "r²SCAN single point of the defect in the perfect supercell, with a search for lower electronic states, in our DFT code (256 atoms): 1,599 s on 16 vCPUs (AMD EPYC).", "r²SCAN single point of the host alone in the perfect supercell, with a search for lower electronic states, in our DFT code (256 atoms): 1,040 s on 16 vCPUs (AMD EPYC).", "RPBE single point of the defect in the perfect supercell, with a search for lower electronic states, in our DFT code (256 atoms): 835 s on 16 vCPUs (AMD EPYC).", "RPBE single point of the host alone in the perfect supercell, with a search for lower electronic states, in our DFT code (256 atoms): 582 s on 16 vCPUs (AMD EPYC)."]}